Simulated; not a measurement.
{"property": "how strain changes a point defect's energies", "host": "monoclinic HfO2", "formula": "HfO2", "defect": "N on a site of O paired with Nb on a site of Hf", "symbol": "N_O–Nb_Hf", "method": "Plane-wave PAW DFT, in a supercell of 144 sites with one k-point away from Γ, Gaussian smearing of 0.01 eV and no symmetry, at 0 K and without vibrations, dispersion or spin–orbit coupling. Each charge starts from its own lowest site, structure and spin, which a search of many sites, rebonded shapes and random moves had found in r²SCAN and HSE06, without strain and with an older build. HSE06 relaxed the atoms to 0.005 eV/Å without strain, and to 0.01 at each strain of the series. DD-r²SCAN and r²SCAN each moved the atoms again, without strain. Each method has its own lattice and elastic constants, and its cutoff's middle is 510 eV in HSE06, 570 eV in DD-r²SCAN and 570 eV in r²SCAN. DD-r²SCAN is a dielectric-dependent global hybrid on r²SCAN, whose 22.0% of exact exchange is the inverse of r²SCAN's optical permittivity. Each relaxed cell was searched for lower electronic states, with an open shell's net spin held. A strained one starts from the unstrained structure and magnetic order, so another form may come lower under strain. Dipoles come from the stress less the perfect supercell's, averaged over the defect's own symmetry. Charged formation energies have Kumagai and Oba's correction, with r²SCAN's static permittivity and its slope in the strain. Their dipoles take the band edge's own slope, in place of the program's estimated offset.", "known_error": "Against measurements, and as a share of their mean size, HSE06 missed the volumes of 12 dopants in Si, Ge, GaAs and diamond by 20% on average, the pressure shifts of 16 levels in Si, Ge, GaAs and InP by 19%, and the traceless dipoles of 6 defects in Si and diamond by 26%, with every clear sign right. Most of those levels' shifts are largely the band's own. No other host was checked, and so no oxide or nitride.", "definitions": "Strain and stress are positive in tension. The conventional cell's a lies along x and its b in the plane of x and y, and tensors are listed as xx, yy, zz, yz, xz and xy. The elastic dipole is minus the formation energy's slope in the strain, with the atoms' chemical potentials fixed. The relaxation volume is that energy's slope in the pressure, where 1 Å³ is 6.24 meV/GPa. It's the crystal's change of volume at a fixed number of sites. An atom's listed neighbours are only its nearest, and may leave out bonds that are over about a tenth longer. A charged defect's values depend on where its electrons go, and have the Fermi level tied to the valence band's top unless they name the conduction band. Where a strain splits either edge, dipoles and slopes take its mean, while the series takes the highest valence state and the lowest conduction one. Under biaxial strain the crystal is a film on the named plane with a free face, and under uniaxial stress a bar along the named direction with free sides, both by linear elasticity. The values hold only for the printed form and its copies under the host's symmetry. Any form on an unlike site or along an unlike bond wasn't strained, though it can lie close in energy and have slopes of the other sign.", "notes": ["At the charge -2: In the search this pair lay above its separated parts at every Fermi level, so it isn't bound, and would last only while they can't move.", "By the search it can also take the charge +3, +4, +5 and +6, at which it wasn't strained.", "All the methods share a supercell and k-point that needn't have the host's symmetry. Where an unpaired electron has nearly equal orbitals to choose from, that can pick one or turn the dipole."], "host_crystal": {"space_group": "P2_1/c", "a_b_c_Å": {"HSE06": [5.127, 5.174, 5.302], "DD-r²SCAN": [5.102, 5.164, 5.274], "r²SCAN": [5.113, 5.182, 5.295]}, "β_in_HSE06_degrees": 99.6, "volume_per_atom_Å3": {"HSE06": 11.56, "DD-r²SCAN": 11.42, "r²SCAN": 11.53}, "bulk_modulus_GPa": {"HSE06": 209, "DD-r²SCAN": 202, "r²SCAN": 195}, "elastic_constants_in_HSE06_GPa": {"C11": 358, "C12": 180, "C13": 107, "C15": 45, "C22": 421, "C23": 174, "C25": -9, "C33": 305, "C35": 2, "C44": 97, "C46": -11, "C55": 101, "C66": 141}, "band_gap_eV": {"HSE06": 5.72, "DD-r²SCAN": 6.59, "r²SCAN": 4.59}, "gap_under_pressure_meV_per_GPa": {"HSE06": 0.4, "DD-r²SCAN": 7.8, "r²SCAN": 5.4}, "dipole_to_add_per_unit_charge_for_the_conduction_band_in_HSE06_eV": [0.9, 1.7, -2.1, 0.0, -2.7, 0.0]}, "states": [{"charge": 0, "net_spin_μB": 0, "structure_in_HSE06": {"point_group_within_0.1_Å": "1", "in_words": "One Nb has 1 N at 1.93 Å and 6 O at 1.97 to 2.24 Å, and lies on a site of Hf, which in the perfect crystal has 7 neighbours at a mean 2.15 Å. One N has 1 Nb at 1.93 Å and 3 Hf at 2.19 to 2.29 Å, and lies on a site of O, which in the perfect crystal has 4 neighbours at a mean 2.20 Å.", "nearest_atoms_Å": ["Nb 0.28 0.67 0.63", "N -0.29 -0.67 -0.63", "O 1.46 2.11 -0.01", "O 1.96 -0.35 0.98", "O -1.22 1.76 1.61", "Hf -1.89 -1.85 0.28", "O 1.02 1.34 2.58", "O -0.83 1.81 -0.94", "O -0.77 -0.82 1.94", "Hf -1.46 0.28 -2.32", "Hf 0.73 -2.29 -1.88"]}, "Bader_charges_and_volumes_in_HSE06": "Nb +2.84 e and 9.2 Å³; N -1.65 e and 13.1 Å³; the perfect host's Hf +2.77 e and 9.8 Å³; the perfect host's O -1.39 e and 12.5 Å³", "elastic_dipole_eV": {"HSE06": [-4.1, -4.5, -2.1, -1.0, -0.5, -1.1], "DD-r²SCAN": [-3.7, -4.4, -1.6, -1.0, -0.6, -1.2], "r²SCAN": [-3.1, -3.7, -1.3, -1.0, -0.5, -1.0]}, "relaxation_volume_Å3": {"HSE06": -2.4, "DD-r²SCAN": -2.0, "r²SCAN": -1.7}, "slopes_of_the_formation_energy": {"meV_per_%_of_biaxial_strain": {"(0 0 1)": {"HSE06": 65, "DD-r²SCAN": 63, "r²SCAN": 54}}, "meV_per_%_of_strain_under_uniaxial_stress": {"[1 0 0]": {"HSE06": 18, "DD-r²SCAN": 15, "r²SCAN": 13}}}}, {"charge": -1, "net_spin_μB": 1, "structure_in_HSE06": {"point_group_within_0.04_Å": "1", "in_words": "One Nb has 6 O at 2.04 to 2.26 Å and 1 N at 2.12 Å, and lies on a site of Hf, which in the perfect crystal has 7 neighbours at a mean 2.15 Å. One N has 3 Hf at 2.12 to 2.17 Å, 1 Nb at 2.12 Å and 1 O at 2.52 Å, and lies on a site of O, which in the perfect crystal has 4 neighbours at a mean 2.20 Å. The largest moments, in μB, are 0.76 on Nb.", "nearest_atoms_Å": ["N 0.53 -0.48 0.78", "Nb -0.52 0.48 -0.79", "O -1.80 -0.95 -0.08", "O -1.27 -0.13 -2.64", "O -2.27 1.60 -1.07", "Hf 1.20 0.94 2.20", "Hf -0.98 -1.60 1.78", "Hf 1.61 -1.99 -0.34", "O 0.07 2.04 0.60", "O 1.06 -0.58 -1.85", "O 0.53 2.06 -2.01"]}, "Bader_charges_and_volumes_in_HSE06": "Nb +2.50 e and 10.4 Å³; N -1.73 e and 13.1 Å³", "elastic_dipole_eV": {"HSE06": [3.1, -1.5, -1.9, -0.3, -1.9, 0.2], "DD-r²SCAN": [4.4, -1.2, 0.1, -0.3, -2.1, 0.3], "r²SCAN": [4.0, -1.2, -0.2, -0.3, -2.1, 0.3]}, "relaxation_volume_Å3": {"HSE06": 0.4, "DD-r²SCAN": 1.9, "r²SCAN": 1.6}, "relaxation_volume_with_the_Fermi_level_at_the_conduction_band_Å3": {"HSE06": 0.3, "DD-r²SCAN": 0.6, "r²SCAN": 0.7}, "slopes_of_the_formation_energy": {"meV_per_%_of_biaxial_strain": {"(0 0 1)": {"HSE06": -40, "DD-r²SCAN": -37, "r²SCAN": -37}}, "meV_per_%_of_strain_under_uniaxial_stress": {"[1 0 0]": {"HSE06": -48, "DD-r²SCAN": -60, "r²SCAN": -55}}}}, {"charge": -2, "net_spin_μB": 2, "structure_in_HSE06": {"point_group_within_0.04_Å": "1", "in_words": "One Nb has 6 O at 2.13 to 2.29 Å and 1 N at 2.19 Å, and lies on a site of Hf, which in the perfect crystal has 7 neighbours at a mean 2.15 Å. One N has 3 Hf at 2.06 to 2.14 Å and 1 Nb at 2.19 Å, and lies on a site of O, which in the perfect crystal has 4 neighbours at a mean 2.20 Å. The largest moments, in μB, are 1.46 on Nb.", "nearest_atoms_Å": ["N -0.50 0.79 0.57", "Nb 0.52 -0.78 -0.58", "Hf 0.13 2.18 1.95", "Hf -2.01 -0.34 1.52", "O 2.33 0.29 -0.33", "Hf -1.56 1.73 -1.02", "O 1.35 -1.51 1.26", "O 1.81 -2.34 -1.37", "O -0.04 0.71 -2.13", "O -1.08 -1.98 0.42", "O -0.58 -1.87 -2.27"]}, "Bader_charges_and_volumes_in_HSE06": "Nb +2.11 e and 12.0 Å³; N -1.76 e and 13.2 Å³", "elastic_dipole_eV": {"HSE06": [11.2, 2.7, 2.7, 0.0, -2.6, -0.5], "DD-r²SCAN": [13.7, 3.5, 6.3, 0.1, -3.0, -0.7], "r²SCAN": [12.0, 2.6, 5.1, 0.0, -3.0, -0.6]}, "relaxation_volume_Å3": {"HSE06": 5.0, "DD-r²SCAN": 8.0, "r²SCAN": 7.0}, "relaxation_volume_with_the_Fermi_level_at_the_conduction_band_Å3": {"HSE06": 4.9, "DD-r²SCAN": 5.5, "r²SCAN": 5.3}, "slopes_of_the_formation_energy": {"meV_per_%_of_biaxial_strain": {"(0 0 1)": {"HSE06": -123, "DD-r²SCAN": -120, "r²SCAN": -107}}, "meV_per_%_of_strain_under_uniaxial_stress": {"[1 0 0]": {"HSE06": -111, "DD-r²SCAN": -134, "r²SCAN": -121}}}}], "levels": [{"transition": "(0/-1)", "notes": ["These charges' lowest forms are different centres, on unlike sites, along unlike axes or with their parts exchanged. So this level and its shifts hold only if the defect can move from one to the other."], "above_the_valence_band_eV": {"HSE06": 4.32, "DD-r²SCAN": 4.74, "r²SCAN": 3.68}, "growth_of_its_distance_from_the_valence_band_meV_per_GPa": {"HSE06": 18, "DD-r²SCAN": 24, "r²SCAN": 21}, "growth_of_its_distance_from_the_conduction_band_meV_per_GPa": {"HSE06": -17, "DD-r²SCAN": -16, "r²SCAN": -15}}, {"transition": "(-1/-2)", "notes": ["These charges' lowest forms are different centres, on unlike sites, along unlike axes or with their parts exchanged. So this level and its shifts hold only if the defect can move from one to the other."], "above_the_valence_band_eV": {"HSE06": 4.89, "DD-r²SCAN": 5.33, "r²SCAN": 4.13}, "growth_of_its_distance_from_the_valence_band_meV_per_GPa": {"HSE06": 29, "DD-r²SCAN": 38, "r²SCAN": 34}, "growth_of_its_distance_from_the_conduction_band_meV_per_GPa": {"HSE06": -29, "DD-r²SCAN": -30, "r²SCAN": -28}}], "agreement_of_the_methods": "Each of the defect's volumes and slopes has 3 methods. Of the 15 that aren't close to zero, they agree on every sign, and their range is a median 19% of the largest size. They agree on the order of the charges' volumes. With r²SCAN in a supercell of 288 sites with its own shape and k-point, the relaxation volume of the charge 0 is -1.7 Å³ against -1.7, which differs by 0% of the host's volume per atom. Its dipole's components change by up to 0.0 eV and its principal values by 0.0, of at most 4.8. With r²SCAN in a supercell of 288 sites with its own shape and k-point, the relaxation volume of the charge -1 is 1.6 Å³ against 1.6, which differs by 0% of the host's volume per atom. Its dipole's components change by up to 0.0 eV and its principal values by 0.0, of at most 4.9. With r²SCAN in a supercell of 288 sites with its own shape and k-point, the relaxation volume of the charge -2 is 7.0 Å³ against 7.0, which differs by 0% of the host's volume per atom. Its dipole's components change by up to 0.1 eV and its principal values by 0.1, of at most 13.2.", "series_in_HSE06": {"hydrostatic_pressure": {"volume_change_%": [-1.5, 0.0, 1.5], "pressure_GPa": [3.05, 0.0, -3.16], "band_gap_eV": [5.732, 5.718, 5.723], "charge_0": {"change_in_formation_energy_meV": [-46, 0, 48], "mean_distance_from_Nb_to_its_1_nearest_N_Å": [1.926, 1.929, 1.93], "mean_distance_from_N_to_its_1_nearest_Nb_Å": [1.926, 1.929, 1.93]}, "charge_-1": {"change_in_formation_energy_meV": [20, 0, 1], "mean_distance_from_Nb_to_its_6_nearest_O_Å": [2.132, 2.141, 2.151], "mean_distance_from_N_to_its_3_nearest_Hf_Å": [2.128, 2.137, 2.147]}, "charge_-2": {"change_in_formation_energy_meV": [124, 0, -81], "mean_distance_from_Nb_to_its_6_nearest_O_Å": [2.187, 2.197, 2.208], "mean_distance_from_N_to_its_3_nearest_Hf_Å": [2.094, 2.101, 2.109]}, "(0/-1)_between_different_centres_above_the_valence_band_eV": [4.383, 4.317, 4.27], "(-1/-2)_between_different_centres_above_the_valence_band_eV": [4.996, 4.892, 4.81]}, "biaxial_strain_on_(0 0 1)": {"strain_%": [-2.0, -1.0, 0.0, 1.0, 2.0], "stress_GPa": [-8.91, -4.41, 0.0, 4.24, 8.28], "volume_change_per_unit_strain": 1.08, "band_gap_eV": [5.882, 5.782, 5.718, 5.67, 5.63], "rise_of_the_valence_top_beyond_its_mean_slope_meV": [-37, -8, 0, -7, -28], "charge_0": {"change_in_formation_energy_meV": [-132, -66, 0, 62, 120], "mean_distance_from_Nb_to_its_1_nearest_N_Å": [1.915, 1.922, 1.929, 1.935, 1.94], "mean_distance_from_N_to_its_1_nearest_Nb_Å": [1.915, 1.922, 1.929, 1.935, 1.94]}, "charge_-1": {"change_in_formation_energy_meV": [109, 46, 0, -35, -62], "mean_distance_from_Nb_to_its_6_nearest_O_Å": [2.117, 2.129, 2.141, 2.153, 2.166], "mean_distance_from_N_to_its_3_nearest_Hf_Å": [2.115, 2.126, 2.137, 2.149, 2.161]}, "charge_-2": {"change_in_formation_energy_meV": [282, 130, 0, -113, -214], "mean_distance_from_Nb_to_its_6_nearest_O_Å": [2.178, 2.188, 2.197, 2.206, 2.216], "mean_distance_from_N_to_its_3_nearest_Hf_Å": [2.095, 2.098, 2.101, 2.105, 2.108]}, "(0/-1)_between_different_centres_above_the_valence_band_eV": [4.559, 4.428, 4.317, 4.22, 4.134], "(-1/-2)_between_different_centres_above_the_valence_band_eV": [5.065, 4.976, 4.892, 4.814, 4.74]}, "uniaxial_stress_along_[1 0 0]": {"strain_%": [-1.0, 0.0, 1.0], "stress_GPa": [-2.48, 0.0, 2.59], "volume_change_per_unit_strain": 0.49, "band_gap_eV": [5.737, 5.718, 5.7], "charge_0": {"change_in_formation_energy_meV": [-17, 0, 20], "mean_distance_from_Nb_to_its_1_nearest_N_Å": [1.928, 1.929, 1.93], "mean_distance_from_N_to_its_1_nearest_Nb_Å": [1.928, 1.929, 1.93]}, "charge_-1": {"change_in_formation_energy_meV": [50, 0, -47], "mean_distance_from_Nb_to_its_6_nearest_O_Å": [2.138, 2.141, 2.144], "mean_distance_from_N_to_its_3_nearest_Hf_Å": [2.135, 2.137, 2.14]}, "charge_-2": {"change_in_formation_energy_meV": [113, 0, -108], "mean_distance_from_Nb_to_its_6_nearest_O_Å": [2.194, 2.197, 2.2], "mean_distance_from_N_to_its_3_nearest_Hf_Å": [2.099, 2.101, 2.104]}, "(0/-1)_between_different_centres_above_the_valence_band_eV": [4.384, 4.317, 4.251], "(-1/-2)_between_different_centres_above_the_valence_band_eV": [4.955, 4.892, 4.83]}}, "run_times": ["HSE06 relaxation and search for lower states of the perfect supercell, in the DFT code (144 atoms): 42 s on one H200.", "HSE06 relaxation and search for lower states, in the DFT code, 3 runs (144 atoms): 44 to 64 s each on one H100.", "HSE06 relaxations and searches for lower states under strain of the perfect supercell, in the DFT code, 2 runs (144 atoms): 76 to 92 s each on one H200.", "HSE06 relaxations and searches for lower states under strain of the perfect supercell, in the DFT code (144 atoms): 138 s on one H100.", "HSE06 relaxations and searches for lower states under strain, in the DFT code, 3 runs (144 atoms): 288 to 513 s each on one H100.", "DD-r²SCAN relaxation and search for lower states of the perfect supercell, in the DFT code (144 atoms): 56 s on one H200.", "DD-r²SCAN relaxation and search for lower states, in the DFT code, 3 runs (144 atoms): 62 to 89 s each on one H100.", "r²SCAN relaxation and search for lower states of the perfect supercell, in the DFT code (144 atoms): 178 s on 16 vCPUs (AMD EPYC).", "r²SCAN relaxation and search for lower states, in the DFT code, 3 runs (144 atoms): 284 to 515 s each on 16 vCPUs (AMD EPYC 9755, Intel Xeon 6975P-C).", "r²SCAN relaxation and search for lower states of the perfect supercell, in the DFT code (288 atoms): 369 s on 32 vCPUs (AMD EPYC).", "r²SCAN relaxation and search for lower states, in the DFT code, 3 runs (288 atoms): 668 to 1,526 s each on 32 vCPUs (AMD EPYC 9755, Intel Xeon 6975P-C)."]}